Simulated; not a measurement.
{"material": "Im-3m Cs(110) on R-3m SrCN₂(01-12)", "family": "metals on semiconductors and insulators", "design": {"substrate": "SrCN2", "film": "Cs", "fit": 1}, "method": "One abrupt interface between two stoichiometric slabs in vacuum, at 0 K, with the film strained to the substrate. Indices are on the axes of each space group's standard setting. Each crystal was relaxed beforehand in r²SCAN+rVV10 in VASP. The learned potential PET-MAD ranked its faces and endings, and with D3 chose the arrangement, and but for magnetic metals and some other magnets set the film's thinning and inner displacements and each slab's far face, which DFT holds as they are. r²SCAN+rVV10 in our DFT code (PAW, 480 eV, dipole correction) relaxed up to 6 Å on each side of the interface, and the same atoms of each slab alone, for up to three pairs of endings. The values are those of the pair with the highest work of separation less the cost of its two cuts, which is the potential's less what the bare slabs gain in DFT. Band edges are those of the unstrained bulk crystals in HSE06, plus any spin–orbit shift from r²SCAN in VASP, lined up by the atoms' potentials in each slab's middle, and followed to the interface along any field there.", "check_against_measurements": {"summary": "The barriers were compared with published measurements on 249 pairs, whatever face was measured and with a pair's two barriers related by its measured gap, and were 0.45 eV off for electrons and 0.53 for holes (root mean square), with the largest misses on wide gaps. Their differences between two substrates under one metal beat predicting none, though for electrons only narrowly without the gaps of over 5 eV, but those between two metals on one substrate didn't: they were 0.44 eV off against 0.38, though 70% of those measured at 0.2 eV or more had the right sign. The works were compared with those of 62 pairs, mostly from liquid drops on ceramics or glass and then raised by 28% (the median by which the solid metals' calculated surface energies exceed their liquids' measured surface tensions), and were 0.76 J/m² too high on average, most of all on nitrides, SiC and diamond, and their differences were worse than predicting none (1.04 against 0.54 J/m²). The dipole is unchecked. Where two metals' barriers were calculated to differ by 0.65 eV or more, the measured difference was typically a third of that, so a ranking of metals is the calculation's, and may not hold in real contacts. The 25 electron barriers that were calculated at 0.6 eV or less, with 1.5 eV or more for holes, were 0.5 eV too low on average. About a fifth of the library was added after this comparison: most of its magnets, ordered alloys and semimetals, every crystal of over 24 atoms, and those with Pr, Nd or a noble gas. Eleven electron barriers with those metals, seven of them Cr's, were then 0.77 eV off, or 0.43 without Cr on BN, which was 2.2 eV too low. Three more were stopped unfinished.", "properties": {"electron barrier": {"bar": "missed, with an error in a change of substrate of 0.63 eV, against a bar of 0.40 and 1.31 for predicting no change", "least_change_taken_as_resolved": "0.65 eV"}, "hole barrier": {"bar": "missed, with an error in a change of substrate of 0.80 eV, against a bar of 0.40 and 1.71 for predicting no change", "least_change_taken_as_resolved": "0.8 eV"}}, "failed": {"a barrier's change between two metals on one substrate": "an error of 0.44 eV, against a bar of 0.40 and 0.38 for predicting no change", "work of separation": "an error in a change of 1.04 J/m², against a bar of 0.45 and 0.54 for predicting no change"}}, "known_limit": "Against measurements of liquid metals on crystals with a gap, this method's works of separation did worse than predicting no change. They are those of ideal, clean faces, and can be many times the measured ones, above all on diamond, SiC and nitrides. Our DFT code often warns that a k-mesh, which is shifted off Γ, lacks the crystal's symmetry. For 107 bulk crystals with that warning, the HSE06 gaps were within 0.1 eV of VASP's. Its effect on the slabs is untested.", "warnings": ["Nothing tests how far the two crystals would react in time, or whether this interface could be grown. Other faces, endings or oxygen contents can give very different values."], "caution": "Some of these results are doubtful; see the notes after them.", "substrate": {"formula": "SrCN2", "space_group": "R-3m", "lattice_lengths_A": [3.952, 3.952, 15.122], "face": "(01-12)", "cells_in_the_ending": 1, "outer_planes_before_relaxing": "N, SrC at 0.5 Å, N at 1.0 Å", "on_the_relaxed_bare_face": "each element's outermost atom lies at a depth of 0.0 Å for N, 0.4 Å for C and 0.4 Å for Sr", "hse06_gap_eV": 4.41, "r2scan_rvv10_gap_without_spin_orbit_coupling_eV": 3.46, "spin_orbit_coupling_included": true, "bare_ionisation_energy_eV": 5.08, "bare_electron_affinity_eV": 0.68}, "film": {"formula": "Cs", "space_group": "Im-3m", "lattice_lengths_A": [6.161, 6.161, 6.161], "face": "(110)", "cells_in_the_ending": 1, "outer_planes_before_relaxing": "Cs, Cs at 4.4 Å", "note": "The lattice lengths are the unstrained crystal's, and the bare levels the strained film's.", "bare_work_function_eV": 2.06}, "fit": "3 cells of Cs(110) on 4 of SrCN₂(01-12), with [1-1-1] along [01-1-1], in 87.5 Å² and 105 atoms; the film is strained by +4.8% and +3.7% in the plane and −2.5% along its normal", "values": {"electron_barrier_eV": 0.62, "hole_barrier_eV": 3.78, "work_of_separation_J_per_m2": 0.26, "shortest_distance_across_A": 3.14, "interface_dipole_eV": 0.76}, "standard_errors": {}, "definitions": {"electron_barrier_eV": "The substrate's conduction edge less the Fermi level.", "hole_barrier_eV": "The Fermi level less the substrate's valence edge.", "work_of_separation_J_per_m2": "The energy to part the interface into two relaxed slabs, with the film still strained.", "shortest_distance_across_A": "The shortest distance between an atom of the substrate and one of the film.", "interface_dipole_eV": "How far joining raises the film's levels against the substrate's, from where a common vacuum level puts them."}, "search": ["the learned potential PET-MAD, with D3's dispersion, relaxed 32 placings, and has a work of separation of 0.48 J/m² for this one", "SrCN₂ ends, before relaxing and in one cell of its face, in N, SrC at 0.5 Å, N at 1.0 Å"], "other_endings": [], "bonding": "shortest distance across 3.14 Å (Cs–N, the film's atom first); contacts within 1.17 times their covalent radii and 0.7 Å of both atoms' shortest: Cs–N 4.6 per nm² at 3.14–3.40 Å, Cs–C 4.6 per nm² at 3.35–3.66 Å, Cs–Sr 1.1 per nm² at 4.00 Å", "structure": {"cell_A": [[0.0, 5.533, 0.0], [-15.809, 0.0, 0.0], [0.0, 0.0, 40.32]], "symbols": "N Sr C N N Sr C N N Sr C N N Sr C N N Sr C N N Sr C N N Sr C N N Sr C N N Sr C N N Sr C N N Sr C N N Sr C N N Sr C N N Sr C N N Sr C N N Sr C N N Sr C N N Sr C N N Sr C N N Sr C N N Sr C N N Sr C N N Sr C N N Sr C N Cs Cs Cs Cs Cs Cs Cs Cs Cs", "substrate_atoms": 96, "positions_from_the_learned_potential_A": [[-7.9, 2.3, 6.53], [-9.88, 3.84, 6.92], [-11.85, 1.14, 6.88], [-11.85, 5.49, 7.26], [-9.88, 3.76, 9.49], [-11.86, 5.4, 9.92], [-9.88, 2.62, 9.96], [-9.88, 1.5, 10.44], [-7.9, 5.19, 12.56], [-9.88, 1.3, 13.06], [-11.86, 4.07, 13.06], [-11.86, 2.94, 13.57], [-9.88, 1.07, 15.67], [-11.86, 2.71, 16.18], [-9.88, 5.48, 16.18], [-9.88, 4.35, 16.69], [-7.9, 2.59, 18.88], [-9.87, 4.22, 19.26], [-11.87, 1.44, 19.3], [-11.88, 0.3, 19.75], [-9.9, 4.14, 22.12], [-11.87, 0.26, 22.22], [-9.9, 2.96, 22.46], [-9.93, 1.79, 22.85], [-3.95, 2.3, 6.53], [-5.93, 3.84, 6.92], [-7.9, 1.14, 6.88], [-7.9, 5.49, 7.26], [-5.93, 3.76, 9.49], [-7.9, 5.4, 9.92], [-5.93, 2.62, 9.96], [-5.93, 1.5, 10.44], [-3.95, 5.19, 12.56], [-5.93, 1.3, 13.06], [-7.9, 4.07, 13.06], [-7.9, 2.94, 13.57], [-5.93, 1.07, 15.67], [-7.9, 2.71, 16.18], [-5.93, 5.48, 16.18], [-5.93, 4.35, 16.69], [-3.95, 2.61, 18.88], [-5.94, 4.23, 19.26], [-7.91, 1.45, 19.34], [-7.91, 0.31, 19.81], [-5.87, 4.19, 22.13], [-7.9, 0.28, 22.32], [-5.91, 3.0, 22.46], [-5.9, 1.83, 22.83], [-15.81, 2.3, 6.53], [-1.97, 3.84, 6.92], [-3.95, 1.14, 6.88], [-3.95, 5.49, 7.26], [-1.98, 3.76, 9.49], [-3.95, 5.4, 9.92], [-1.98, 2.62, 9.96], [-1.98, 1.5, 10.44], [-0.0, 5.19, 12.56], [-1.98, 1.3, 13.06], [-3.95, 4.07, 13.06], [-3.95, 2.94, 13.57], [-1.98, 1.07, 15.67], [-3.95, 2.71, 16.18], [-1.98, 5.48, 16.18], [-1.98, 4.35, 16.69], [-0.01, 2.58, 18.87], [-1.97, 4.21, 19.23], [-3.94, 1.46, 19.29], [-3.92, 0.3, 19.72], [-1.96, 4.2, 22.26], [-3.93, 0.34, 22.19], [-1.97, 3.02, 22.61], [-1.98, 1.86, 23.02], [-11.85, 2.3, 6.53], [-13.83, 3.84, 6.92], [-15.81, 1.14, 6.88], [-15.81, 5.49, 7.26], [-13.83, 3.76, 9.49], [-15.81, 5.4, 9.92], [-13.83, 2.62, 9.96], [-13.83, 1.5, 10.44], [-11.86, 5.19, 12.56], [-13.83, 1.3, 13.06], [0.0, 4.07, 13.06], [-15.81, 2.94, 13.57], [-13.83, 1.07, 15.67], [0.0, 2.71, 16.18], [-13.83, 5.48, 16.18], [-13.83, 4.35, 16.69], [-11.86, 2.59, 18.88], [-13.83, 4.2, 19.24], [-0.0, 1.44, 19.32], [-15.81, 0.3, 19.78], [-13.88, 4.14, 22.2], [-15.8, 0.34, 22.25], [-13.83, 2.98, 22.59], [-13.8, 1.82, 23.03], [-5.01, 4.51, 33.79], [-2.38, 0.82, 29.56], [-4.36, 3.05, 25.22], [-15.55, 2.66, 33.79], [-12.92, 4.51, 29.56], [-15.77, 3.06, 25.25], [-10.28, 0.82, 33.79], [-7.65, 2.66, 29.56], [-11.26, 2.66, 25.4]], "relaxed_positions_A": [[-7.9, 2.3, 6.53], [-9.88, 3.84, 6.92], [-11.85, 1.14, 6.88], [-11.85, 5.49, 7.26], [-9.88, 3.76, 9.49], [-11.86, 5.4, 9.92], [-9.88, 2.62, 9.96], [-9.88, 1.5, 10.44], [-7.9, 5.19, 12.56], [-9.88, 1.3, 13.06], [-11.86, 4.07, 13.06], [-11.86, 2.94, 13.57], [-9.88, 1.07, 15.67], [-11.86, 2.71, 16.18], [-9.88, 5.48, 16.18], [-9.88, 4.35, 16.69], [-7.9, 2.55, 18.82], [-9.87, 4.19, 19.32], [-11.86, 1.41, 19.28], [-11.88, 0.28, 19.77], [-9.89, 4.12, 21.96], [-11.9, 0.2, 22.34], [-9.91, 2.94, 22.32], [-9.93, 1.77, 22.7], [-3.95, 2.3, 6.53], [-5.93, 3.84, 6.92], [-7.9, 1.14, 6.88], [-7.9, 5.49, 7.26], [-5.93, 3.76, 9.49], [-7.9, 5.4, 9.92], [-5.93, 2.62, 9.96], [-5.93, 1.5, 10.44], [-3.95, 5.19, 12.56], [-5.93, 1.3, 13.06], [-7.9, 4.07, 13.06], [-7.9, 2.94, 13.57], [-5.93, 1.07, 15.67], [-7.9, 2.71, 16.18], [-5.93, 5.48, 16.18], [-5.93, 4.35, 16.69], [-3.97, 2.56, 18.8], [-5.93, 4.2, 19.32], [-7.9, 1.43, 19.31], [-7.91, 0.3, 19.81], [-5.88, 4.17, 21.98], [-7.9, 0.23, 22.41], [-5.89, 2.98, 22.31], [-5.9, 1.81, 22.67], [-15.81, 2.3, 6.53], [-1.97, 3.84, 6.92], [-3.95, 1.14, 6.88], [-3.95, 5.49, 7.26], [-1.98, 3.76, 9.49], [-3.95, 5.4, 9.92], [-1.98, 2.62, 9.96], [-1.98, 1.5, 10.44], [0.0, 5.19, 12.56], [-1.98, 1.3, 13.06], [-3.95, 4.07, 13.06], [-3.95, 2.94, 13.57], [-1.98, 1.07, 15.67], [-3.95, 2.71, 16.18], [-1.98, 5.48, 16.18], [-1.98, 4.35, 16.69], [-0.0, 2.55, 18.79], [-1.98, 4.17, 19.28], [-3.95, 1.43, 19.27], [-3.93, 0.29, 19.74], [-1.96, 4.14, 21.93], [-3.9, 0.28, 22.31], [-1.94, 2.98, 22.34], [-1.91, 1.83, 22.77], [-11.85, 2.3, 6.53], [-13.83, 3.84, 6.92], [-15.81, 1.14, 6.88], [-15.81, 5.49, 7.26], [-13.83, 3.76, 9.49], [-15.81, 5.4, 9.92], [-13.83, 2.62, 9.96], [-13.83, 1.5, 10.44], [-11.86, 5.19, 12.56], [-13.83, 1.3, 13.06], [0.0, 4.07, 13.06], [-15.81, 2.94, 13.57], [-13.83, 1.07, 15.67], [0.0, 2.71, 16.18], [-13.83, 5.48, 16.18], [-13.83, 4.35, 16.69], [-11.84, 2.54, 18.8], [-13.82, 4.16, 19.29], [0.0, 1.41, 19.24], [-15.8, 0.27, 19.7], [-13.87, 4.1, 21.93], [-15.8, 0.24, 22.25], [-13.86, 2.94, 22.35], [-13.86, 1.79, 22.78], [-5.1, 4.46, 33.97], [-2.47, 0.77, 29.73], [-5.12, 2.93, 25.57], [-15.64, 2.62, 33.97], [-13.01, 4.46, 29.73], [-15.76, 2.71, 25.4], [-10.37, 0.77, 33.97], [-7.74, 2.62, 29.73], [-10.58, 2.54, 25.68]], "largest_force_eV_per_A": 0.048}, "notes_on_the_results": {"warnings": ["The joined cell has rearranged, moving an atom of Cs in Cs by 1.8 Å, and another search could end elsewhere."]}, "run_times": ["structure search with the learned potential PET-MAD and D3 (105 atoms): 331 s on 16 vCPUs (AMD EPYC).", "r²SCAN+rVV10 potentials and edges of a bulk crystal in our DFT code (4 atoms): 8 s on 16 vCPUs (AMD EPYC).", "HSE06 band edges of a bulk crystal in our DFT code (4 atoms): 6 s on 16 vCPUs (AMD EPYC).", "r²SCAN+rVV10 relaxation of a slab in our DFT code, 2 runs (9 to 105 atoms): 21 to 1,328 s each on 16 vCPUs (AMD EPYC).", "r²SCAN+rVV10 single point of a slab in our DFT code, 2 runs (9 to 105 atoms): 22 to 332 s each on 16 vCPUs (AMD EPYC).", "r²SCAN+rVV10 relaxation of a slab in our DFT code (96 atoms): 72 s on 16 vCPUs (AMD EPYC).", "r²SCAN+rVV10 single point of a slab in our DFT code (96 atoms): 51 s on 16 vCPUs (AMD EPYC)."]}